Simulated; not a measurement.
{"material": "Fd-3m MgAl₂O₄(110) on Pm-3m SrTiO₃(110)", "family": "junctions of semiconductors and insulators", "design": {"substrate": "SrTiO3", "film": "MgAl2O4", "fit": 1}, "method": "One abrupt interface between two stoichiometric slabs in vacuum, at 0 K, with the film strained to the substrate. Indices are on the axes of each space group's standard setting. Each crystal was relaxed beforehand in r²SCAN+rVV10 in VASP. The learned potential PET-MAD ranked its faces and endings, and with D3 chose the arrangement, and but for magnetic metals and some other magnets set the film's thinning and inner displacements and each slab's far face, which DFT holds as they are. r²SCAN+rVV10 in our DFT code (PAW, 480 eV, dipole correction) relaxed up to 6 Å on each side of the interface, and the same atoms of each slab alone, for up to three pairs of endings. The values are those of the pair with the highest work of separation less the cost of its two cuts, which is the potential's less what the bare slabs gain in DFT. Band edges are those of the unstrained bulk crystals in HSE06, plus any spin–orbit shift from r²SCAN in VASP, lined up by the atoms' potentials in each slab's middle, and followed to the interface along any field there.", "check_against_measurements": {"summary": "The valence offsets were compared with published measurements on 103 pairs, whatever face was measured, and the conduction offsets on 40, many of them derived from measured gaps. They were 0.91 and 0.93 eV off (root mean square). Half of the valence offsets were within 0.38 eV, but 19 missed by over 1 eV, and the worst by 3.9 eV. Sorted afterwards, those with a face that is said to be made neutral by a partly filled plane, or with a warning of a field, did no better than predicting no change, and those with a gap of over 6 eV were about 1.2 eV off. The work and the dipole are unchecked. About a fifth of the library was added after this comparison: most of its magnets, ordered alloys and semimetals, every crystal of over 24 atoms, and those with Pr, Nd or a noble gas.", "properties": {"valence offset": {"bar": "missed, with a mean error in a change of 0.92 eV, against a bar of 0.35 and 1.76 for predicting no change", "least_change_taken_as_resolved": "0.95 eV"}, "conduction offset": {"bar": "missed, with a mean error in a change of 0.70 eV, against a bar of 0.35 and 1.42 for predicting no change", "least_change_taken_as_resolved": "0.95 eV"}}}, "known_limit": "Our DFT code often warns that a k-mesh, which is shifted off Γ, lacks the crystal's symmetry. For 107 bulk crystals with that warning, the HSE06 gaps were within 0.1 eV of VASP's. Its effect on the slabs is untested.", "warnings": ["Nothing tests how far the two crystals would react in time, or whether this interface could be grown. Other faces, endings or oxygen contents can give very different values."], "caution": "Some of these results are doubtful; see the notes after them.", "substrate": {"formula": "SrTiO3", "space_group": "Pm-3m", "lattice_lengths_A": [3.902, 3.902, 3.902], "face": "(110)", "cells_in_the_ending": 1, "outer_planes_before_relaxing": "O, SrTiO at 1.4 Å, O₂ at 2.8 Å (the cut goes through a plane of O₂, and leaves it partly filled, with O)", "on_the_relaxed_bare_face": "each element's outermost atom lies at a depth of 0.0 Å for O, 1.0 Å for Ti and 1.0 Å for Sr", "hse06_gap_eV": 3.34, "r2scan_rvv10_gap_without_spin_orbit_coupling_eV": 2.27, "spin_orbit_coupling_included": true, "bare_ionisation_energy_eV": 7.16, "bare_electron_affinity_eV": 3.83}, "film": {"formula": "MgAl2O4", "space_group": "Fd-3m", "lattice_lengths_A": [8.062, 8.062, 8.062], "face": "(110)", "cells_in_the_ending": 1, "outer_planes_before_relaxing": "AlO, O at 0.3 Å, Mg₂Al₂O₄ at 1.6 Å, Al₂O₂ at 2.9 Å (the cut goes through a plane of Al₂O₂, and leaves it partly filled, with AlO)", "on_the_relaxed_bare_face": "each element's outermost atom lies at a depth of 0.0 Å for O, 0.4 Å for Al and 1.2 Å for Mg", "note": "The lattice lengths are the unstrained crystal's, and the bare levels the strained film's.", "hse06_gap_eV": 7.27, "r2scan_rvv10_gap_without_spin_orbit_coupling_eV": 6.22, "spin_orbit_coupling_included": false, "bare_ionisation_energy_eV": 8.11, "bare_electron_affinity_eV": 0.84}, "fit": "1 cell of MgAl₂O₄(110) on 2 of SrTiO₃(110), with [1-10] along [1-10], in 43.1 Å² and 168 atoms; the film is strained by −3.2% and −3.2% in the plane and +2.2% along its normal", "values": {"valence_offset_eV": -0.44, "conduction_offset_eV": 3.5, "work_of_separation_J_per_m2": 2.73, "shortest_distance_across_A": 1.83, "interface_dipole_eV": 0.51, "alignment": "straddling (type I), with the lower conduction edge in SrTiO₃ and the higher valence edge in SrTiO₃"}, "standard_errors": {}, "definitions": {"valence_offset_eV": "The film's valence edge less the substrate's.", "conduction_offset_eV": "The film's conduction edge less the substrate's.", "work_of_separation_J_per_m2": "The energy to part the interface into two relaxed slabs, with the film still strained.", "shortest_distance_across_A": "The shortest distance between an atom of the substrate and one of the film.", "interface_dipole_eV": "How far joining raises the film's levels against the substrate's, from where a common vacuum level puts them."}, "search": ["the learned potential PET-MAD, with D3's dispersion, relaxed 32 placings, and has a work of separation of 2.85 J/m² for this one", "SrTiO₃ ends, before relaxing and in one cell of its face, in O, SrTiO at 1.4 Å, O₂ at 2.8 Å (the cut goes through a plane of O₂, and leaves it partly filled, with O)", "MgAl₂O₄ ends, before relaxing and in one cell of its face, in AlO, O at 0.3 Å, Mg₂Al₂O₄ at 1.6 Å, Al₂O₂ at 2.9 Å (the cut goes through a plane of Al₂O₂, and leaves it partly filled, with AlO)"], "other_endings": [], "bonding": "shortest distance across 1.83 Å (Al–O, the film's atom first); contacts within 1.17 times their covalent radii and 0.7 Å of both atoms' shortest: Al–O 4.6 per nm² at 1.83–1.93 Å, Mg–O 2.3 per nm² at 1.95 Å, O–Ti 4.6 per nm² at 1.96–2.03 Å, O–Sr 2.3 per nm² at 2.55 Å", "structure": {"cell_A": [[0.0, 5.518, 0.0], [-7.804, 0.0, 0.0], [0.0, 0.0, 53.76]], "symbols": "O Sr Ti O O O Sr Ti O O O Sr Ti O O O Sr Ti O O O Sr Ti O O O Sr Ti O O O Sr Ti O O O Sr Ti O O O Sr Ti O O O Sr Ti O O O Sr Ti O O O Sr Ti O O O Sr Ti O O O Sr Ti O O O Al O Mg Mg Al Al O O O O O O Al Al O O Mg Mg Al Al O O O O O O Al Al O O Mg Mg Al Al O O O O O O Al Al O O Mg Mg Al Al O O O O O O Al Al O O Mg Mg Al Al O O O O O O Al Al O O Mg Mg Al Al O O O O O O Al Al O O Mg Mg Al Al O O O O O Al O", "substrate_atoms": 70, "positions_from_the_learned_potential_A": [[-1.95, 4.44, 7.11], [-3.9, 0.07, 8.19], [-1.95, 3.03, 8.14], [-3.9, 2.6, 8.02], [-1.95, 1.2, 9.43], [-1.95, 3.96, 9.69], [-3.9, 2.79, 10.96], [-1.95, 0.07, 10.92], [-3.9, 5.5, 10.93], [-1.95, 4.14, 12.31], [-1.95, 1.38, 12.31], [-3.9, 0.0, 13.69], [-1.95, 2.76, 13.69], [-3.9, 2.76, 13.69], [-1.95, 1.38, 15.07], [-1.95, 4.14, 15.07], [-3.9, 2.76, 16.45], [-1.95, 0.0, 16.45], [-3.9, 0.0, 16.45], [-1.95, 4.14, 17.83], [-1.95, 1.38, 17.83], [-3.9, 0.0, 19.21], [-1.95, 2.76, 19.21], [-3.9, 2.76, 19.21], [-1.99, 1.39, 20.64], [-1.91, 4.14, 20.59], [-3.93, 2.76, 21.95], [-2.0, 0.03, 21.97], [-3.88, 5.38, 21.95], [-1.81, 4.05, 23.33], [-2.04, 1.29, 23.48], [-3.93, 0.02, 25.16], [-2.0, 2.85, 24.71], [-3.88, 2.85, 24.67], [-1.84, 4.32, 26.14], [-5.85, 4.44, 7.11], [-7.8, 0.07, 8.19], [-5.85, 3.03, 8.14], [-7.8, 2.6, 8.02], [-5.85, 1.2, 9.43], [-5.85, 3.96, 9.69], [-7.8, 2.79, 10.96], [-5.85, 0.07, 10.92], [-7.8, 5.5, 10.93], [-5.85, 4.14, 12.31], [-5.85, 1.38, 12.31], [0.0, 0.0, 13.69], [-5.85, 2.76, 13.69], [0.0, 2.76, 13.69], [-5.85, 1.38, 15.07], [-5.85, 4.14, 15.07], [0.0, 2.76, 16.45], [-5.85, 0.0, 16.45], [0.0, 0.0, 16.45], [-5.85, 4.14, 17.83], [-5.85, 1.38, 17.83], [0.0, 0.0, 19.21], [-5.85, 2.76, 19.21], [0.0, 2.76, 19.21], [-5.81, 1.39, 20.62], [-5.87, 4.16, 20.52], [-7.8, 2.74, 21.9], [-5.85, 0.01, 21.98], [-0.0, 0.08, 21.96], [-5.99, 3.95, 23.17], [-5.75, 1.22, 23.41], [-7.79, 5.37, 24.49], [-5.76, 2.85, 24.71], [-0.01, 2.53, 24.8], [-5.99, 4.28, 25.81], [-6.25, 2.61, 46.65], [-7.79, 1.93, 46.3], [-1.78, 1.91, 46.4], [-4.92, 1.84, 45.4], [-6.59, 4.31, 45.36], [-1.99, 0.51, 45.14], [-2.05, 3.06, 44.96], [-0.19, 3.08, 44.91], [-3.78, 3.27, 45.02], [-0.04, 0.35, 45.46], [-3.77, 0.33, 45.19], [-1.79, 1.69, 43.76], [-2.0, 4.6, 43.99], [-3.92, 4.61, 43.82], [-7.77, 1.86, 43.55], [-5.94, 1.81, 43.59], [-5.77, 4.57, 43.59], [-1.03, 4.59, 42.3], [-2.9, 1.81, 42.21], [-5.79, 3.2, 42.27], [-5.81, 0.43, 42.29], [-3.96, 0.27, 42.28], [-7.69, 0.57, 42.24], [-3.94, 3.37, 42.25], [-7.7, 3.07, 42.19], [-5.72, 4.58, 40.98], [-5.9, 1.82, 40.98], [-7.76, 1.82, 40.81], [-3.86, 4.58, 40.81], [-2.0, 4.58, 40.64], [-1.82, 1.82, 40.64], [-4.9, 1.82, 39.35], [-6.73, 4.58, 39.35], [-1.91, 0.44, 39.35], [-1.91, 3.2, 39.35], [-0.04, 3.05, 39.35], [-3.79, 3.34, 39.35], [-0.04, 0.59, 39.35], [-3.79, 0.29, 39.35], [-1.82, 1.82, 38.07], [-2.0, 4.58, 38.07], [-3.86, 4.58, 37.9], [-7.76, 1.82, 37.9], [-5.9, 1.82, 37.72], [-5.72, 4.58, 37.72], [-0.99, 4.58, 36.44], [-2.83, 1.82, 36.44], [-5.81, 3.2, 36.44], [-5.81, 0.44, 36.44], [-3.94, 0.29, 36.44], [-7.69, 0.59, 36.44], [-3.94, 3.35, 36.44], [-7.69, 3.05, 36.44], [-5.72, 4.58, 35.16], [-5.9, 1.82, 35.16], [-7.76, 1.82, 34.98], [-3.86, 4.58, 34.98], [-2.0, 4.58, 34.81], [-1.82, 1.82, 34.81], [-4.9, 1.82, 33.53], [-6.73, 4.58, 33.53], [-1.91, 0.44, 33.53], [-1.91, 3.2, 33.53], [-0.04, 3.05, 33.53], [-3.79, 3.34, 33.53], [-0.04, 0.59, 33.53], [-3.79, 0.29, 33.53], [-1.82, 1.82, 32.24], [-2.0, 4.58, 32.24], [-3.86, 4.58, 32.07], [-7.76, 1.82, 32.07], [-5.9, 1.82, 31.9], [-5.72, 4.58, 31.9], [-1.01, 4.57, 30.6], [-2.83, 1.82, 30.59], [-5.8, 3.2, 30.62], [-5.8, 0.43, 30.62], [-3.93, 0.28, 30.61], [-7.7, 0.58, 30.64], [-3.93, 3.35, 30.64], [-7.7, 3.05, 30.65], [-5.73, 4.58, 29.33], [-5.93, 1.81, 29.35], [-7.78, 1.82, 29.23], [-3.87, 4.56, 29.1], [-1.97, 4.56, 28.94], [-1.79, 1.79, 28.97], [-4.86, 1.79, 27.78], [-6.6, 4.58, 27.63], [-1.93, 0.39, 27.7], [-2.0, 3.19, 27.69], [-0.02, 3.09, 27.81], [-3.77, 3.27, 27.85], [-0.04, 0.53, 27.67], [-3.74, 0.29, 27.69], [-1.8, 1.71, 26.38], [-7.67, 1.93, 26.52], [-5.95, 1.56, 26.17]], "relaxed_positions_A": [[-1.95, 4.44, 7.11], [-3.9, 0.07, 8.19], [-1.95, 3.03, 8.14], [-3.9, 2.6, 8.02], [-1.95, 1.2, 9.43], [-1.95, 3.96, 9.69], [-3.9, 2.79, 10.96], [-1.95, 0.07, 10.92], [-3.9, 5.5, 10.93], [-1.95, 4.14, 12.31], [-1.95, 1.38, 12.31], [-3.9, 0.0, 13.69], [-1.95, 2.76, 13.69], [-3.9, 2.76, 13.69], [-1.95, 1.38, 15.07], [-1.95, 4.14, 15.07], [-3.9, 2.76, 16.45], [-1.95, 0.0, 16.45], [-3.9, 0.0, 16.45], [-1.95, 4.14, 17.83], [-1.95, 1.38, 17.83], [-3.9, 0.0, 19.21], [-1.95, 2.76, 19.21], [-3.9, 2.76, 19.21], [-1.99, 1.38, 20.63], [-1.92, 4.13, 20.59], [-3.92, 2.76, 21.94], [-1.99, 0.03, 21.98], [-3.89, 5.39, 21.94], [-1.8, 4.04, 23.32], [-2.04, 1.27, 23.47], [-3.93, 0.03, 25.18], [-2.0, 2.86, 24.72], [-3.88, 2.85, 24.66], [-1.84, 4.3, 26.12], [-5.85, 4.44, 7.11], [-7.8, 0.07, 8.19], [-5.85, 3.03, 8.14], [-7.8, 2.6, 8.02], [-5.85, 1.2, 9.43], [-5.85, 3.96, 9.69], [-7.8, 2.79, 10.96], [-5.85, 0.07, 10.92], [-7.8, 5.5, 10.93], [-5.85, 4.14, 12.31], [-5.85, 1.38, 12.31], [0.0, 0.0, 13.69], [-5.85, 2.76, 13.69], [0.0, 2.76, 13.69], [-5.85, 1.38, 15.07], [-5.85, 4.14, 15.07], [0.0, 2.76, 16.45], [-5.85, 0.0, 16.45], [0.0, 0.0, 16.45], [-5.85, 4.14, 17.83], [-5.85, 1.38, 17.83], [0.0, 0.0, 19.21], [-5.85, 2.76, 19.21], [0.0, 2.76, 19.21], [-5.81, 1.39, 20.62], [-5.88, 4.16, 20.52], [-7.8, 2.73, 21.9], [-5.83, 0.0, 21.98], [-0.01, 0.07, 21.95], [-6.0, 3.96, 23.17], [-5.76, 1.22, 23.4], [-7.78, 5.37, 24.49], [-5.76, 2.84, 24.7], [-0.01, 2.52, 24.79], [-5.99, 4.27, 25.81], [-6.25, 2.61, 46.67], [-7.78, 1.93, 46.32], [-1.77, 1.91, 46.43], [-4.92, 1.85, 45.42], [-6.58, 4.32, 45.39], [-1.99, 0.51, 45.17], [-2.05, 3.07, 44.99], [-0.19, 3.09, 44.93], [-3.78, 3.28, 45.05], [-0.04, 0.36, 45.49], [-3.77, 0.34, 45.22], [-1.78, 1.7, 43.79], [-2.0, 4.6, 44.01], [-3.92, 4.62, 43.84], [-7.76, 1.87, 43.57], [-5.94, 1.82, 43.61], [-5.77, 4.58, 43.61], [-1.03, 4.6, 42.32], [-2.9, 1.82, 42.24], [-5.79, 3.21, 42.3], [-5.81, 0.43, 42.31], [-3.95, 0.28, 42.3], [-7.68, 0.58, 42.26], [-3.93, 3.37, 42.28], [-7.69, 3.08, 42.21], [-5.72, 4.58, 41.01], [-5.9, 1.83, 41.01], [-7.76, 1.82, 40.83], [-3.86, 4.58, 40.83], [-2.0, 4.58, 40.66], [-1.82, 1.82, 40.66], [-4.89, 1.82, 39.38], [-6.73, 4.58, 39.38], [-1.91, 0.44, 39.38], [-1.91, 3.2, 39.38], [-0.03, 3.06, 39.38], [-3.79, 3.35, 39.38], [-0.04, 0.59, 39.38], [-3.78, 0.3, 39.38], [-1.82, 1.82, 38.09], [-2.0, 4.58, 38.09], [-3.86, 4.58, 37.92], [-7.76, 1.82, 37.92], [-5.9, 1.83, 37.75], [-5.72, 4.58, 37.75], [-0.99, 4.58, 36.46], [-2.83, 1.83, 36.46], [-5.81, 3.2, 36.46], [-5.81, 0.44, 36.46], [-3.93, 0.3, 36.46], [-7.69, 0.59, 36.46], [-3.94, 3.35, 36.46], [-7.68, 3.05, 36.46], [-5.72, 4.58, 35.18], [-5.9, 1.83, 35.18], [-7.76, 1.82, 35.01], [-3.86, 4.58, 35.01], [-2.0, 4.58, 34.83], [-1.82, 1.82, 34.83], [-4.89, 1.82, 33.55], [-6.73, 4.58, 33.55], [-1.91, 0.44, 33.55], [-1.91, 3.2, 33.55], [-0.03, 3.06, 33.55], [-3.79, 3.35, 33.55], [-0.04, 0.59, 33.55], [-3.78, 0.3, 33.55], [-1.82, 1.82, 32.27], [-2.0, 4.58, 32.27], [-3.86, 4.58, 32.1], [-7.76, 1.82, 32.1], [-5.9, 1.83, 31.92], [-5.72, 4.58, 31.92], [-1.01, 4.58, 30.62], [-2.83, 1.83, 30.62], [-5.8, 3.21, 30.64], [-5.8, 0.44, 30.64], [-3.93, 0.29, 30.62], [-7.7, 0.58, 30.65], [-3.93, 3.36, 30.65], [-7.69, 3.06, 30.66], [-5.73, 4.59, 29.35], [-5.93, 1.82, 29.36], [-7.78, 1.83, 29.25], [-3.87, 4.57, 29.11], [-1.96, 4.57, 28.94], [-1.79, 1.8, 28.99], [-4.86, 1.8, 27.78], [-6.59, 4.59, 27.63], [-1.93, 0.42, 27.73], [-2.0, 3.2, 27.69], [-0.02, 3.1, 27.8], [-3.77, 3.27, 27.85], [-0.05, 0.54, 27.67], [-3.74, 0.3, 27.7], [-1.8, 1.71, 26.38], [-7.67, 1.93, 26.52], [-5.95, 1.55, 26.16]], "largest_force_eV_per_A": 0.055}, "notes_on_the_results": {"warnings": ["SrTiO₃'s bare levels, and so the dipole, are those of its partly filled plane, and may be far from a real surface's. So may the line-up, where the crystals hardly bond.", "MgAl₂O₄'s bare levels, and so the dipole, are those of its partly filled plane, and may be far from a real surface's. So may the line-up, where the crystals hardly bond."]}, "run_times": ["structure search with the learned potential PET-MAD and D3 (168 atoms): 692 s on 16 vCPUs (AMD EPYC).", "r²SCAN+rVV10 potentials and edges of a bulk crystal in our DFT code, 2 runs (5 to 14 atoms): 4 s each on 16 vCPUs (AMD EPYC).", "HSE06 band edges of a bulk crystal in our DFT code, 2 runs (5 to 14 atoms): 5 to 11 s each on 16 vCPUs (Intel Xeon).", "r²SCAN+rVV10 relaxation of a slab in our DFT code, 3 runs (70 to 168 atoms): 36 to 294 s each on 16 vCPUs (AMD EPYC).", "r²SCAN+rVV10 single point of a slab in our DFT code, 3 runs (70 to 168 atoms): 40 to 315 s each on 16 vCPUs (AMD EPYC, Intel Xeon)."]}